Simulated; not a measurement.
{"material": "F-43m AlAs(111)A on P-6m2 InSe(0001)", "family": "junctions of semiconductors and insulators", "design": {"substrate": "InSe P-6m2", "film": "AlAs", "fit": 1}, "method": "One abrupt interface between two stoichiometric slabs in vacuum, at 0 K, with the film strained to the substrate. Indices are on the axes of each space group's standard setting. Each crystal was relaxed beforehand in r²SCAN+rVV10 in VASP. The learned potential PET-MAD ranked its faces and endings, and with D3 chose the arrangement, and but for magnetic metals and some other magnets set the film's thinning and inner displacements and each slab's far face, which DFT holds as they are. r²SCAN+rVV10 in our DFT code (PAW, 480 eV, dipole correction) relaxed up to 6 Å on each side of the interface, and the same atoms of each slab alone, for up to three pairs of endings. The values are those of the pair with the highest work of separation less the cost of its two cuts, which is the potential's less what the bare slabs gain in DFT. Band edges are those of the unstrained bulk crystals in HSE06, plus any spin–orbit shift from r²SCAN in VASP, lined up by the atoms' potentials in each slab's middle, and followed to the interface along any field there.", "check_against_measurements": {"summary": "The valence offsets were compared with published measurements on 103 pairs, whatever face was measured, and the conduction offsets on 40, many of them derived from measured gaps. They were 0.91 and 0.93 eV off (root mean square). Half of the valence offsets were within 0.38 eV, but 19 missed by over 1 eV, and the worst by 3.9 eV. Sorted afterwards, those with a face that is said to be made neutral by a partly filled plane, or with a warning of a field, did no better than predicting no change, and those with a gap of over 6 eV were about 1.2 eV off. The work and the dipole are unchecked. About a fifth of the library was added after this comparison: most of its magnets, ordered alloys and semimetals, every crystal of over 24 atoms, and those with Pr, Nd or a noble gas.", "properties": {"valence offset": {"bar": "missed, with a mean error in a change of 0.92 eV, against a bar of 0.35 and 1.76 for predicting no change", "least_change_taken_as_resolved": "0.95 eV"}, "conduction offset": {"bar": "missed, with a mean error in a change of 0.70 eV, against a bar of 0.35 and 1.42 for predicting no change", "least_change_taken_as_resolved": "0.95 eV"}}}, "known_limit": "Our DFT code often warns that a k-mesh, which is shifted off Γ, lacks the crystal's symmetry. For 107 bulk crystals with that warning, the HSE06 gaps were within 0.1 eV of VASP's. Its effect on the slabs is untested.", "warnings": ["Nothing tests how far the two crystals would react in time, or whether this interface could be grown. Other faces, endings or oxygen contents can give very different values."], "caution": "Some of these results are doubtful; see the notes after them.", "substrate": {"formula": "InSe", "space_group": "P-6m2", "lattice_lengths_A": [4.026, 4.026, 16.891], "face": "(0001)", "cells_in_the_ending": 1, "outer_planes_before_relaxing": "Se, In at 1.3 Å", "on_the_relaxed_bare_face": "each element's outermost atom lies at a depth of 0.0 Å for Se and 1.3 Å for In", "hse06_gap_eV": 1.1, "r2scan_rvv10_gap_without_spin_orbit_coupling_eV": 0.79, "spin_orbit_coupling_included": true, "bare_ionisation_energy_eV": 5.66, "bare_electron_affinity_eV": 4.56}, "film": {"formula": "AlAs", "space_group": "F-43m", "lattice_lengths_A": [5.667, 5.667, 5.667], "face": "(111)A", "cells_in_the_ending": 4, "outer_planes_before_relaxing": "Al₃, As₄ at 0.8 Å", "on_the_relaxed_bare_face": "each element's outermost atom lies at a depth of 0.0 Å for Al and 0.0 Å for As", "note": "The lattice lengths are the unstrained crystal's, and the bare levels the strained film's.", "hse06_gap_eV": 1.98, "r2scan_rvv10_gap_without_spin_orbit_coupling_eV": 1.76, "spin_orbit_coupling_included": true, "bare_ionisation_energy_eV": 5.04, "bare_electron_affinity_eV": 3.06}, "fit": "4 cells of AlAs(111)A on 4 of InSe(0001), with [10-1] along [11-20], in 56.1 Å² and 120 atoms; the film is strained by +0.5% and +0.5% in the plane and −0.1% along its normal", "values": {"valence_offset_eV": 0.95, "conduction_offset_eV": 1.82, "work_of_separation_J_per_m2": 0.42, "shortest_distance_across_A": 2.83, "interface_dipole_eV": 0.33, "alignment": "staggered (type II), with the lower conduction edge in InSe and the higher valence edge in AlAs"}, "standard_errors": {"valence_offset_eV": 0.2, "conduction_offset_eV": 0.2, "interface_dipole_eV": 0.2}, "definitions": {"valence_offset_eV": "The film's valence edge less the substrate's.", "conduction_offset_eV": "The film's conduction edge less the substrate's.", "work_of_separation_J_per_m2": "The energy to part the interface into two relaxed slabs, with the film still strained.", "shortest_distance_across_A": "The shortest distance between an atom of the substrate and one of the film.", "interface_dipole_eV": "How far joining raises the film's levels against the substrate's, from where a common vacuum level puts them.", "standard_errors": "Rough allowances for tied endings, a field in a slab, charge in r²SCAN's bands or a semimetal's gap on the k-mesh. They aren't statistical, and leave out the method's own error."}, "search": ["the learned potential PET-MAD, with D3's dispersion, relaxed 32 placings of 2 pairs of endings, and has a work of separation of 0.54 J/m² for this one", "InSe ends, before relaxing and in one cell of its face, in Se, In at 1.3 Å", "AlAs(111)A is made neutral by a partly filled outer plane, and ends, before relaxing and in 4 cells of its face, in Al₃, As₄ at 0.8 Å"], "other_endings": ["in the same DFT with AlAs ending in As, Al₄ at 2.5 Å, which ranks 0.42 J/m² behind: valence offset −0.65 eV, conduction offset +0.23 eV, dipole −0.25 eV and work of separation 0.09 J/m², with a bare ionisation energy of 6.06 eV for AlAs and Al–Se nearest across (its joined cell's furthest atom, of As, moved 2.10 Å; less sure, for a field in a slab, next to no gap in the joined cell, states deep in a bare slab's gap, a rearranged joined cell and a rearranged bare slab)"], "bonding": "shortest distance across 2.83 Å (Al–Se, the film's atom first); contacts within 1.17 times their covalent radii and 0.7 Å of both atoms' shortest: none", "structure": {"cell_A": [[8.052, 0.0, 0.0], [-4.026, 6.973, 0.0], [0.0, 0.0, 69.12]], "symbols": "Se In In Se Se In In Se Se In In Se Se In In Se Se In In Se Se In In Se Se In In Se Se In In Se Se In In Se Se In In Se Se In In Se Se In In Se Se In In Se Se In In Se Se In In Se Se In In Se Al As As As As Al Al Al Al As As As As Al Al Al Al As As As As Al Al Al Al As As As As Al Al Al Al As As As As Al Al Al Al As As As As Al Al Al Al As As As As Al Al Al", "substrate_atoms": 64, "positions_from_the_learned_potential_A": [[0.0, 0.01, 7.31], [0.0, 2.33, 8.58], [0.0, 2.32, 11.37], [0.0, 0.0, 12.64], [2.01, 1.16, 15.76], [0.0, 0.0, 17.03], [0.0, 0.0, 19.81], [2.01, 1.16, 21.08], [0.0, 0.0, 24.2], [0.0, 2.32, 25.47], [0.0, 2.32, 28.26], [0.0, 0.0, 29.53], [2.01, 1.16, 32.65], [8.05, 0.0, 33.9], [4.05, 6.88, 36.69], [2.01, 1.15, 37.96], [-2.01, 3.49, 7.31], [-2.01, 5.82, 8.58], [-2.01, 5.81, 11.37], [-2.01, 3.49, 12.64], [0.0, 4.65, 15.76], [-2.01, 3.49, 17.03], [-2.01, 3.49, 19.81], [0.0, 4.65, 21.08], [-2.01, 3.49, 24.2], [-2.01, 5.81, 25.47], [-2.01, 5.81, 28.26], [-2.01, 3.49, 29.53], [0.0, 4.65, 32.65], [6.04, 3.49, 33.9], [5.98, 3.51, 36.7], [0.02, 4.6, 37.96], [4.03, 0.01, 7.31], [4.03, 2.33, 8.58], [4.03, 2.32, 11.37], [4.03, -0.0, 12.64], [6.04, 1.16, 15.76], [4.03, -0.0, 17.03], [4.03, -0.0, 19.81], [6.04, 1.16, 21.08], [4.03, -0.0, 24.2], [4.03, 2.32, 25.47], [4.03, 2.32, 28.26], [4.03, -0.0, 29.53], [6.04, 1.16, 32.65], [4.02, 0.0, 33.9], [0.02, 6.95, 36.71], [6.07, 1.15, 37.96], [2.02, 3.49, 7.31], [2.02, 5.82, 8.58], [2.01, 5.81, 11.37], [2.01, 3.49, 12.64], [4.03, 4.65, 15.76], [2.01, 3.49, 17.03], [2.01, 3.49, 19.81], [4.03, 4.65, 21.08], [2.01, 3.49, 24.2], [2.01, 5.81, 25.47], [2.01, 5.81, 28.26], [2.01, 3.49, 29.53], [4.03, 4.65, 32.65], [2.01, 3.49, 33.9], [2.1, 3.5, 36.7], [4.04, 4.63, 38.07], [0.01, 4.62, 61.81], [0.0, 6.82, 60.63], [-1.89, 3.51, 60.63], [4.03, 6.94, 61.05], [1.92, 3.52, 60.63], [4.04, 4.77, 59.99], [1.88, 1.05, 59.99], [0.01, 4.62, 59.34], [6.18, 1.05, 59.99], [6.05, 1.14, 57.45], [0.02, 4.62, 57.04], [2.04, 1.13, 57.45], [4.04, 4.61, 57.45], [-2.0, 5.78, 56.56], [4.04, 2.29, 56.56], [2.03, 5.78, 56.56], [0.02, 2.29, 56.56], [0.02, 2.29, 54.1], [2.03, 5.78, 54.1], [4.04, 2.29, 54.1], [-2.0, 5.78, 54.1], [0.02, 6.94, 53.29], [6.06, 3.46, 53.29], [4.04, 6.94, 53.29], [2.03, 3.46, 53.29], [2.03, 3.46, 50.84], [4.04, 6.94, 50.84], [6.06, 3.46, 50.84], [0.02, 6.94, 50.84], [6.06, 1.13, 50.02], [0.02, 4.62, 50.02], [2.03, 1.13, 50.02], [4.04, 4.62, 50.02], [4.04, 4.62, 47.57], [2.03, 1.13, 47.57], [0.02, 4.62, 47.57], [6.06, 1.13, 47.57], [0.02, 2.29, 46.76], [2.03, 5.78, 46.76], [4.04, 2.29, 46.76], [-2.0, 5.78, 46.76], [-2.01, 5.78, 44.32], [4.04, 2.31, 44.32], [2.04, 5.78, 44.32], [0.02, 2.3, 44.32], [2.02, 3.46, 43.45], [-4.01, 6.95, 43.45], [-1.99, 3.46, 43.45], [0.02, 6.95, 43.56], [0.01, 6.95, 41.09], [5.85, 3.58, 41.02], [4.03, 6.73, 41.02], [2.21, 3.57, 41.02], [1.9, 1.21, 40.67], [0.01, 4.49, 40.67], [6.17, 1.21, 40.67]], "relaxed_positions_A": [[0.0, 0.01, 7.31], [0.0, 2.33, 8.58], [0.0, 2.32, 11.37], [0.0, 0.0, 12.64], [2.01, 1.16, 15.76], [0.0, 0.0, 17.03], [0.0, 0.0, 19.81], [2.01, 1.16, 21.08], [0.0, 0.0, 24.2], [0.0, 2.32, 25.47], [0.0, 2.32, 28.26], [0.0, 0.0, 29.53], [2.01, 1.16, 32.65], [8.05, -0.0, 33.91], [4.03, 6.89, 36.7], [2.0, 1.16, 37.93], [-2.01, 3.49, 7.31], [-2.01, 5.82, 8.58], [-2.01, 5.81, 11.37], [-2.01, 3.49, 12.64], [0.0, 4.65, 15.76], [-2.01, 3.49, 17.03], [-2.01, 3.49, 19.81], [0.0, 4.65, 21.08], [-2.01, 3.49, 24.2], [-2.01, 5.81, 25.47], [-2.01, 5.81, 28.26], [-2.01, 3.49, 29.53], [0.0, 4.65, 32.65], [6.04, 3.49, 33.91], [5.97, 3.52, 36.7], [0.0, 4.62, 37.93], [4.03, 0.01, 7.31], [4.03, 2.33, 8.58], [4.03, 2.32, 11.37], [4.03, 0.0, 12.64], [6.04, 1.16, 15.76], [4.03, 0.0, 17.03], [4.03, 0.0, 19.81], [6.04, 1.16, 21.08], [4.03, 0.0, 24.2], [4.03, 2.32, 25.47], [4.03, 2.32, 28.26], [4.03, 0.0, 29.53], [6.04, 1.16, 32.65], [4.02, 0.0, 33.91], [0.0, 6.97, 36.7], [6.06, 1.16, 37.93], [2.02, 3.49, 7.31], [2.02, 5.82, 8.58], [2.01, 5.81, 11.37], [2.01, 3.49, 12.64], [4.03, 4.65, 15.76], [2.01, 3.49, 17.03], [2.01, 3.49, 19.81], [4.03, 4.65, 21.08], [2.01, 3.49, 24.2], [2.01, 5.81, 25.47], [2.01, 5.81, 28.26], [2.01, 3.49, 29.53], [4.03, 4.65, 32.65], [2.01, 3.49, 33.91], [2.08, 3.52, 36.7], [4.03, 4.64, 38.08], [0.02, 4.61, 61.8], [0.02, 6.82, 60.62], [-1.88, 3.51, 60.62], [4.05, 6.94, 61.04], [1.93, 3.51, 60.62], [4.05, 4.77, 59.98], [1.89, 1.05, 59.98], [0.02, 4.62, 59.33], [6.2, 1.05, 59.98], [6.06, 1.13, 57.44], [0.03, 4.62, 57.03], [2.05, 1.13, 57.44], [4.06, 4.61, 57.44], [-1.98, 5.78, 56.55], [4.06, 2.29, 56.55], [2.04, 5.78, 56.55], [0.03, 2.29, 56.55], [0.03, 2.29, 54.09], [2.04, 5.78, 54.09], [4.06, 2.29, 54.09], [-1.98, 5.78, 54.09], [0.03, 6.94, 53.28], [6.07, 3.46, 53.28], [4.06, 6.94, 53.28], [2.04, 3.46, 53.28], [2.04, 3.46, 50.83], [4.06, 6.94, 50.83], [6.07, 3.46, 50.83], [0.03, 6.94, 50.83], [6.07, 1.13, 50.02], [0.03, 4.62, 50.02], [2.04, 1.13, 50.02], [4.06, 4.62, 50.02], [4.06, 4.62, 47.56], [2.04, 1.13, 47.56], [0.03, 4.62, 47.56], [6.07, 1.13, 47.56], [0.03, 2.29, 46.75], [2.04, 5.78, 46.75], [4.06, 2.29, 46.75], [-1.98, 5.78, 46.75], [-2.0, 5.78, 44.3], [4.04, 2.31, 44.3], [2.04, 5.78, 44.3], [0.02, 2.3, 44.29], [2.03, 3.46, 43.44], [-4.01, 6.95, 43.44], [-2.0, 3.47, 43.43], [0.02, 6.95, 43.54], [0.02, 6.95, 41.05], [5.82, 3.6, 40.97], [4.04, 6.72, 40.97], [2.23, 3.58, 40.97], [1.9, 1.22, 40.76], [0.0, 4.47, 40.76], [6.18, 1.23, 40.76]], "largest_force_eV_per_A": 0.011}, "notes_on_the_results": {"warnings": ["AlAs's bare levels, and so the dipole, are those of its partly filled plane, and may be far from a real surface's. So may the line-up, where the crystals hardly bond.", "In r²SCAN's narrower gaps the two crystals' bands overlap, so charge that passes between them may make the offsets too small."]}, "run_times": ["structure search with the learned potential PET-MAD and D3 (120 atoms): 248 s on 16 vCPUs (AMD EPYC).", "r²SCAN+rVV10 potentials and edges of a bulk crystal in our DFT code, 2 runs (2 to 8 atoms): 4 to 7 s each on 16 vCPUs (AMD EPYC).", "HSE06 band edges of a bulk crystal in our DFT code, 2 runs (2 to 8 atoms): 6 to 10 s each on 16 vCPUs (AMD EPYC).", "r²SCAN+rVV10 relaxation of a slab in our DFT code, 5 runs (56 to 120 atoms): 28 to 653 s each on 16 vCPUs (AMD EPYC).", "r²SCAN+rVV10 single point of a slab in our DFT code, 5 runs (56 to 120 atoms): 55 to 354 s each on 16 vCPUs (AMD EPYC)."]}